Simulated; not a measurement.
{"series": "Selective deposition: Hf(NMe₂)₄ [tetrakis(dimethylamido)hafnium] on a layer of SiMe₃(NMe₂) [(dimethylamino)trimethylsilane] on each surface", "what_changes": "the surface", "about": "These values are gathered from the members' own records, and the series may have further members that aren't given here. A pair of members is compared in the methods that have both. The methods disagree on it if two put it in opposite orders, each by more than any stated margin, and it's otherwise too close to tell if one is within that margin. Signs are counted likewise. A percentage is null where the mean size is within the margin. Agreement between methods doesn't show that they're right.", "quantities": [{"quantity": "the whole precursor's adsorption energy on the full layer, in eV", "methods_and_checks": ["Plane-wave PAW DFT on slabs in the DFT code. Learned potentials proposed the structures, r²SCAN+rVV10 converged them, and any other method is a single point on those. Energies have no zero-point terms. Each member has the fastest of its searched reactions, by transition-state theory at 250 °C and 10 Pa, so the sort can change along the series. A product can fall back until its by-product leaves, or until a further step uses it up, which is assumed to take a second. An H atom that splits off an arriving molecule on a metal is assumed not to return. The layer is one packing in a small periodic cell, on an ideal slab, and a missing molecule repeats in every cell. A real layer has a range of gaps, and boundaries and dirt, and can spread aside to make room. A co-reactant can also change it, as by hydrolysing a silane's remaining ligands. So these numbers don't say whether a real film grows. No barrier in a layer has been checked against a measurement. Forty cases on layers were searched again, from another seed and with twice the effort. In r²SCAN+rVV10, 76 bound states moved by 0.06 eV on average (5% of the binding), and three were lower by 0.2 to 0.9 eV. 126 reactions' tops moved by 0.15 eV (13% of their mean distance from the gas's level): 12 were lower by 0.2 to 1.3 eV, and 14 higher by 0.2 to 1.0. So the fastest rate at 250 °C moved over a hundredfold on 17 of 75 faces. Both searches share their potentials and their rules for sites, and can miss the same path. These are calculated steps on ideal slabs, and no forecast of whether or where a film grows, even where the methods agree. A rule that we built on such steps called 22 of 50 published cases of selective deposition rightly (44%), where always saying “no selectivity” gets 25."], "members": [{"member": "Mo(110), with half a layer of O in threefold hollows (2×1)", "note": "It binds more strongly beyond a barrier to its entry.", "r²SCAN+rVV10": -0.86, "rev-vdW-DF2": -0.73, "optB88-vdW": -1.05}, {"member": "Ru(0001), with a quarter layer of O in hcp hollows (2×2)", "r²SCAN+rVV10": -1.02, "rev-vdW-DF2": -0.85, "optB88-vdW": -1.18}, {"member": "Si(100)-(2×1), with one OH and one H on each dimer, and every OH on the same side of the row", "r²SCAN+rVV10": -0.58, "rev-vdW-DF2": -0.52, "optB88-vdW": -0.8, "HSE06-D3(BJ)": -0.62, "ωB97M-V": -0.67}, {"member": "Si₀.₅Ge₀.₅(100), with OH on each dimer's Si and H on its Ge, on alternate sides of the row", "r²SCAN+rVV10": -0.62, "rev-vdW-DF2": -0.51, "optB88-vdW": -0.82, "HSE06-D3(BJ)": -0.62, "ωB97M-V": -0.71}, {"member": "W(110), with half a layer of O in threefold hollows (2×1)", "r²SCAN+rVV10": -0.91, "rev-vdW-DF2": -0.76, "optB88-vdW": -1.08}, {"member": "a disordered RuO₂ layer on Ru(0001), with 3.8 OH per nm² (a model of ruthenium's native oxide)", "r²SCAN+rVV10": -0.72, "rev-vdW-DF2": -0.61, "optB88-vdW": -0.92}, {"member": "amorphous Al₂O₃ with 7.2 F per nm²", "r²SCAN+rVV10": -1.16, "rev-vdW-DF2": -0.84, "optB88-vdW": -1.34, "HSE06-D3(BJ)": -1.08}, {"member": "amorphous Al₂O₃ with 7.2 OH per nm²", "r²SCAN+rVV10": -0.8, "rev-vdW-DF2": -0.69, "optB88-vdW": -1.06, "HSE06-D3(BJ)": -0.86}, {"member": "amorphous HfO₂ with 6.7 OH per nm²", "rev-vdW-DF2": -0.76, "optB88-vdW": -1.22, "HSE06-D3(BJ)": -1.06, "ωB97M-V": -1.1}, {"member": "amorphous MoO₃ with 4.1 OH per nm² (a model of molybdenum's native oxide)", "r²SCAN+rVV10": -0.81, "rev-vdW-DF2": -0.68, "optB88-vdW": -1.08, "HSE06-D3(BJ)": -0.88}, {"member": "amorphous Si₂N₂O with 1.7 NH₂, 3.4 OH and 3.4 NH per nm²", "r²SCAN+rVV10": -0.69, "rev-vdW-DF2": -0.54, "HSE06-D3(BJ)": -0.71, "ωB97M-V": -0.84}, {"member": "amorphous Ta₂O₅ with 4.7 OH per nm²", "r²SCAN+rVV10": -0.69, "rev-vdW-DF2": -0.62, "optB88-vdW": -0.96, "HSE06-D3(BJ)": -0.77, "ωB97M-V": -0.81}, {"member": "bare C54-TiSi₂(001)", "r²SCAN+rVV10": -0.97, "rev-vdW-DF2": -0.83, "optB88-vdW": -1.16}, {"member": "bare Co(0001)", "r²SCAN+rVV10": -0.88, "rev-vdW-DF2": -0.72, "optB88-vdW": -1.1}, {"member": "bare Ir(111)", "r²SCAN+rVV10": -0.89, "rev-vdW-DF2": -0.71, "optB88-vdW": -1.02}, {"member": "bare Mo(110)", "r²SCAN+rVV10": -0.64, "rev-vdW-DF2": -0.49, "optB88-vdW": -0.78}, {"member": "bare Pt(111)", "r²SCAN+rVV10": -0.79, "rev-vdW-DF2": -0.62, "optB88-vdW": -0.95}, {"member": "bare Rh(111)", "r²SCAN+rVV10": -1.02, "rev-vdW-DF2": -0.86, "optB88-vdW": -1.26}, {"member": "bare Ru(0001)", "r²SCAN+rVV10": -0.71, "rev-vdW-DF2": -0.58, "optB88-vdW": -0.85}, {"member": "bare Ru(10-10)", "r²SCAN+rVV10": -1.12, "rev-vdW-DF2": -0.93, "optB88-vdW": -1.4}, {"member": "bare Ta(110)", "r²SCAN+rVV10": -0.92, "rev-vdW-DF2": -0.82, "optB88-vdW": -1.16}, {"member": "bare W(110)", "r²SCAN+rVV10": -0.69, "rev-vdW-DF2": -0.57, "optB88-vdW": -0.89}, {"member": "bare WC(0001), ending in W", "r²SCAN+rVV10": -1.02, "rev-vdW-DF2": -0.88, "optB88-vdW": -1.22}, {"member": "bare amorphous Al₂O₃", "r²SCAN+rVV10": -1.09, "rev-vdW-DF2": -0.97, "optB88-vdW": -1.41, "HSE06-D3(BJ)": -1.3, "ωB97M-V": -1.24}, {"member": "bare amorphous HfO₂", "r²SCAN+rVV10": -2.08, "rev-vdW-DF2": -1.45, "optB88-vdW": -1.94, "HSE06-D3(BJ)": -2.11, "ωB97M-V": -2.38}, {"member": "bare cubic TaN(100), distorted", "note": "Our TaN(100) has only three planes, which may be too few. ", "r²SCAN+rVV10": -0.98, "rev-vdW-DF2": -0.85, "optB88-vdW": -1.21}, {"member": "bare tetragonal W₂N(001), of the β-Mo₂N type", "r²SCAN+rVV10": -1.08, "rev-vdW-DF2": -0.86, "optB88-vdW": -1.23}, {"member": "bare β-Mo₂N(001)", "r²SCAN+rVV10": -1.07, "rev-vdW-DF2": -0.89, "optB88-vdW": -1.22}, {"member": "hydroxylated monoclinic ZrO₂(-111), with 4.5 bridging OH per nm²", "r²SCAN+rVV10": -0.7, "rev-vdW-DF2": -0.62, "optB88-vdW": -0.92, "HSE06-D3(BJ)": -0.78, "ωB97M-V": -0.78}, {"member": "hydroxylated wurtzite ZnO(0001), with 5.6 bridging OH per nm²", "r²SCAN+rVV10": -0.56, "rev-vdW-DF2": -0.5, "optB88-vdW": -0.76, "HSE06-D3(BJ)": -0.61}, {"member": "methylated amorphous SiO₂ (a model of SiOCH), with 2.8 Si–CH₃ and 1.4 OH per nm²", "r²SCAN+rVV10": -0.86, "rev-vdW-DF2": -0.77, "optB88-vdW": -1.16, "HSE06-D3(BJ)": -0.96, "ωB97M-V": -0.96}, {"member": "β-Si₃N₄(0001) with 6.0 OH and 6.0 NH per nm²", "r²SCAN+rVV10": -0.55, "rev-vdW-DF2": -0.46, "optB88-vdW": -0.71, "HSE06-D3(BJ)": -0.59, "ωB97M-V": -0.61}]}, {"quantity": "the energy of the fastest reaction's top on the full layer, from the reactants, in eV"}, {"quantity": "the whole precursor's adsorption energy on the layer with one molecule missing, in eV", "methods_and_checks": ["Plane-wave PAW DFT on slabs in the DFT code. Learned potentials proposed the structures, r²SCAN+rVV10 converged them, and any other method is a single point on those. Energies have no zero-point terms. Each member has the fastest of its searched reactions, by transition-state theory at 250 °C and 10 Pa, so the sort can change along the series. A product can fall back until its by-product leaves, or until a further step uses it up, which is assumed to take a second. An H atom that splits off an arriving molecule on a metal is assumed not to return. The layer is one packing in a small periodic cell, on an ideal slab, and a missing molecule repeats in every cell. A real layer has a range of gaps, and boundaries and dirt, and can spread aside to make room. A co-reactant can also change it, as by hydrolysing a silane's remaining ligands. So these numbers don't say whether a real film grows. No barrier in a layer has been checked against a measurement. Forty cases on layers were searched again, from another seed and with twice the effort. In r²SCAN+rVV10, 76 bound states moved by 0.06 eV on average (5% of the binding), and three were lower by 0.2 to 0.9 eV. 126 reactions' tops moved by 0.15 eV (13% of their mean distance from the gas's level): 12 were lower by 0.2 to 1.3 eV, and 14 higher by 0.2 to 1.0. So the fastest rate at 250 °C moved over a hundredfold on 17 of 75 faces. Both searches share their potentials and their rules for sites, and can miss the same path. These are calculated steps on ideal slabs, and no forecast of whether or where a film grows, even where the methods agree. A rule that we built on such steps called 22 of 50 published cases of selective deposition rightly (44%), where always saying “no selectivity” gets 25."], "members": [{"member": "Mo(110), with half a layer of O in threefold hollows (2×1)", "r²SCAN+rVV10": -3.28, "rev-vdW-DF2": -2.66, "optB88-vdW": -2.97}, {"member": "Ru(0001), with a quarter layer of O in hcp hollows (2×2)", "r²SCAN+rVV10": -2.97, "rev-vdW-DF2": -2.37, "optB88-vdW": -2.65}, {"member": "Si(100)-(2×1), with one OH and one H on each dimer, and every OH on the same side of the row", "r²SCAN+rVV10": -0.83, "rev-vdW-DF2": -0.78, "optB88-vdW": -1.14, "HSE06-D3(BJ)": -0.9}, {"member": "Si₀.₅Ge₀.₅(100), with OH on each dimer's Si and H on its Ge, on alternate sides of the row", "r²SCAN+rVV10": -0.79, "rev-vdW-DF2": -0.64, "optB88-vdW": -1.06, "HSE06-D3(BJ)": -0.85, "ωB97M-V": -0.96}, {"member": "W(110), with half a layer of O in threefold hollows (2×1)", "r²SCAN+rVV10": -2.96, "rev-vdW-DF2": -2.34, "optB88-vdW": -2.67}, {"member": "a disordered RuO₂ layer on Ru(0001), with 3.8 OH per nm² (a model of ruthenium's native oxide)", "r²SCAN+rVV10": -1.06, "rev-vdW-DF2": -0.84, "optB88-vdW": -1.25}, {"member": "amorphous Al₂O₃ with 7.2 OH per nm²", "r²SCAN+rVV10": -1.05, "rev-vdW-DF2": -0.91, "optB88-vdW": -1.38, "HSE06-D3(BJ)": -1.14, "ωB97M-V": -1.17}, {"member": "amorphous HfO₂ with 6.7 OH per nm²", "r²SCAN+rVV10": -1.04, "rev-vdW-DF2": -0.9, "optB88-vdW": -1.33, "HSE06-D3(BJ)": -1.25, "ωB97M-V": -1.15}, {"member": "amorphous MoO₃ with 4.1 OH per nm² (a model of molybdenum's native oxide)", "r²SCAN+rVV10": -1.55, "rev-vdW-DF2": -1.16, "optB88-vdW": -1.72, "HSE06-D3(BJ)": -1.25}, {"member": "amorphous Si₂N₂O with 1.7 NH₂, 3.4 OH and 3.4 NH per nm²", "r²SCAN+rVV10": -0.83, "rev-vdW-DF2": -0.75, "HSE06-D3(BJ)": -0.92}, {"member": "amorphous Ta₂O₅ with 4.7 OH per nm²", "r²SCAN+rVV10": -0.6, "rev-vdW-DF2": -0.56, "optB88-vdW": -0.88, "HSE06-D3(BJ)": -0.7, "ωB97M-V": -0.67}, {"member": "bare C54-TiSi₂(001)", "rev-vdW-DF2": -2.88, "optB88-vdW": -3.05}, {"member": "bare Co(0001)", "r²SCAN+rVV10": -1.16, "rev-vdW-DF2": -1.02, "optB88-vdW": -1.37}, {"member": "bare Ir(111)", "r²SCAN+rVV10": -3.06, "rev-vdW-DF2": -2.35, "optB88-vdW": -2.59}, {"member": "bare Mo(110)", "r²SCAN+rVV10": -2.48, "rev-vdW-DF2": -2.02, "optB88-vdW": -2.18}, {"member": "bare Pt(111)", "r²SCAN+rVV10": -3.42, "rev-vdW-DF2": -2.63, "optB88-vdW": -2.91}, {"member": "bare Rh(111)", "r²SCAN+rVV10": -1.27, "rev-vdW-DF2": -1.01, "optB88-vdW": -1.34}, {"member": "bare Ru(0001)", "r²SCAN+rVV10": -3.04, "rev-vdW-DF2": -2.38, "optB88-vdW": -2.51}, {"member": "bare Ru(10-10)", "r²SCAN+rVV10": -1.35, "rev-vdW-DF2": -1.11, "optB88-vdW": -1.45}, {"member": "bare Ta(110)", "r²SCAN+rVV10": -2.3, "rev-vdW-DF2": -1.66, "optB88-vdW": -1.78}, {"member": "bare W(110)", "r²SCAN+rVV10": -2.35, "rev-vdW-DF2": -1.78, "optB88-vdW": -1.86}, {"member": "bare cubic TaN(100), distorted", "note": "Our TaN(100) has only three planes, which may be too few. ", "r²SCAN+rVV10": -1.71, "rev-vdW-DF2": -1.07, "optB88-vdW": -1.48}, {"member": "bare tetragonal W₂N(001), of the β-Mo₂N type", "r²SCAN+rVV10": -1.16, "rev-vdW-DF2": -0.68}, {"member": "bare β-Mo₂N(001)", "r²SCAN+rVV10": -3.83, "rev-vdW-DF2": -3.27, "optB88-vdW": -3.42}, {"member": "hydroxylated monoclinic ZrO₂(-111), with 4.5 bridging OH per nm²", "r²SCAN+rVV10": -0.87, "rev-vdW-DF2": -0.46, "optB88-vdW": -0.95, "HSE06-D3(BJ)": -1.02, "ωB97M-V": -1.07}, {"member": "hydroxylated wurtzite ZnO(0001), with 5.6 bridging OH per nm²", "r²SCAN+rVV10": -1.94, "rev-vdW-DF2": -1.27, "optB88-vdW": -1.77, "HSE06-D3(BJ)": -1.85}, {"member": "β-Si₃N₄(0001) with 6.0 OH and 6.0 NH per nm²", "r²SCAN+rVV10": -1.37, "rev-vdW-DF2": -1.09, "optB88-vdW": -1.57, "HSE06-D3(BJ)": -1.36, "ωB97M-V": -1.41}]}, {"quantity": "the energy of the fastest reaction's top on the layer with one molecule missing, from the reactants, in eV"}]}